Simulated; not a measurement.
{"property": "nucleation of a metal on a surface: a small cluster, flat against heaped", "metal": "Nb", "atoms": 4, "substrate": "bare monoclinic HfO₂(-111)", "series": ["Nb clusters on bare monoclinic HfO₂(-111), by the number of atoms", "Clusters of 4 atoms on bare monoclinic HfO₂(-111), by the metal", "Clusters of 4 Nb atoms, by the substrate"], "slab": "The slab was cut from the bulk crystal, with 3 trilayers, of which the lowest is held. Its back is bare and relaxed. Its cell has 108 atoms.", "method": "Plane-wave PAW DFT, with a dipole correction, a 2×2 k-mesh and 0.03 eV of Gaussian smearing, from which the energies are extrapolated to none. r²SCAN+rVV10 (cutoff 570 eV) chose the structures. PBEsol (510 eV) and rev-vdW-DF2 (510 eV) relaxed those again wherever they give a value, with no wider search. All are on r²SCAN+rVV10's lattice. HSE06+D3(BJ) (510 eV) gives single points on r²SCAN+rVV10's structures. In the DFT code each final energy had a search for lower electronic states with collinear spins, which doesn't try every magnetic order. There is no spin–orbit, zero-point or thermal term, and no vibrations were calculated. The free atom is in each method's lowest state, which needn't be the real atom's.", "search": "The learned potentials PET-MAD-S v1.6.0 and PET-OMat-S v1.0.0 (with D3) and a third one relaxed 450 random, grown and altered starts, and any that split or came within 4.3 Å of its periodic image was dropped. r²SCAN+rVV10 at 450 eV on a 1×1 k-mesh shifted off Γ began to relax 20 of their low structures, and went on with 6, of which 2 had the full settings. A potential also chose some of the relaxations' steps, but every structure here ends on DFT's own forces (at most 0.06 eV/Å, or 0.08 in the other relaxed methods).", "definitions": "A cluster is heaped if an atom sits on top of others, or stands over 1.2 Å above one and clearly further from the slab, so an upright one counts. Any other is called flat, and can be tilted, puckered or even three-dimensional. Either may be a saddle. One under which a bond of the slab has parted counts apart, as reacted. Reactions, alloying and defects weren't searched for. But for their difference, the energies are of the lower of flat and heaped, and a positive binding is a gain.", "known_errors": "This method missed our own marks against measurements. In r²SCAN+rVV10, dimers' binding on metals had a median error of 47% (0.09 eV; always guessing the measured median gives 34%), too strong in 6 of 14, with the right sign in 10 of 11 changes over 0.1 eV. Lone atoms' binding, nearly all on metals, had a median error of 26% (0.53 eV; always guessing the measured median gives 15%), too strong in 21 of 26, with the right sign in 48 of 62 changes over 0.1 eV. Whether the flat cluster of six is the lower gave the observed wetting in 50 of 59 pairs, and wrongly said 'wets' in 9 and 'does not wet' in 0, while guessing that metals alone are wetted gets 50. No nitride, silica or passivated face was among these. A search of twice the effort from another seed, on 25 random pairs of this sort, ended over 0.1 eV lower for 8 of 129 structures and as much higher for 1 (by at most 1.2 eV, or 11% of that one's binding against free atoms). It found 6 forms that the first hadn't, and missed 3. With a denser mesh (and a metal one layer thicker) or a wider sheet, the binding per atom of 12 clusters of four against free atoms moved by at most 0.09 eV (2%). Heaped less flat moved by at most 0.11 eV (10% of its mean size), but for one case whose new search missed the lowest heap, by 2.0 eV.", "doubts": ["Some of these results are doubtful; see the notes after them."], "energies_eV": {"heaped less flat, for the whole cluster (positive if flat is lower)": {"r²SCAN+rVV10": 0.41, "PBEsol": 0.42, "rev-vdW-DF2": 0.34, "HSE06+D3(BJ)": 0.38}, "binding per atom, against lone adatoms": {"r²SCAN+rVV10": 1.97, "PBEsol": 2.45, "rev-vdW-DF2": 2.33, "HSE06+D3(BJ)": 2.0}, "binding of the last atom, against a lone adatom": {"r²SCAN+rVV10": 2.57, "PBEsol": 3.01, "rev-vdW-DF2": 2.84}, "energy per atom over the bulk metal": {"r²SCAN+rVV10": 2.04, "PBEsol": 2.14, "rev-vdW-DF2": 2.08}, "binding per atom, against free atoms": {"r²SCAN+rVV10": 4.72, "PBEsol": 5.56, "rev-vdW-DF2": 5.27, "HSE06+D3(BJ)": 4.72}, "binding against two clusters, of 2 and 2 atoms": {"r²SCAN+rVV10": 2.86, "PBEsol": 3.33, "rev-vdW-DF2": 3.07, "HSE06+D3(BJ)": 2.97}}, "agreement_on_the_sign": {"heaped less flat, for the whole cluster (positive if flat is lower)": "all 4 methods agree", "binding per atom, against lone adatoms": "all 4 methods agree"}, "structures_in_r²SCAN+rVV10": {"surface_cell_ang": [[11.87, 0.0], [-4.94, 11.03]], "flat": {"shape": "planar", "raised_atoms": 0, "distances_between_neighbours_ang": [2.29, 2.37, 2.61, 2.85, 2.91], "each_atom's_nearest_in_the_slab_ang": ["O 2.18, O 2.35", "O 2.21, O 2.22", "O 2.20", "O 2.15"], "heights_over_the_clean_slab's_highest_atom_but_H_ang": [1.02, 0.87, 1.27, 1.41], "largest_move_of_a_slab_atom_but_H_ang": 0.28, "bader_charge_e": 1.08, "atoms'_Hirshfeld_moments_muB": [-0.2, 0.1, -0.6, 0.7], "moment_of_the_cell_muB": 0.0, "highest_filled_and_lowest_empty_level_on_the_mesh_from_the_vacuum_eV": [-3.92, -2.92], "binding_within_the_cluster_lifted_off_and_frozen_eV": 10.69, "binding_of_that_frozen_cluster_to_the_slab_eV": 8.18, "distance_to_its_periodic_image_ang": 9.0, "atoms_from_its_middle_ang": ["Nb -1.32 -1.66 -0.12", "Nb -0.91 1.16 -0.27", "Nb 0.95 -1.04 0.13", "Nb 1.28 1.54 0.27"], "nearest_slab_atoms_ang": ["O 1.98 2.67 -1.42", "O -1.83 -1.48 -2.23", "O 2.12 -1.45 -1.70", "O -1.12 0.93 -2.47", "O -1.10 3.22 -1.08", "O -1.54 -3.79 -1.09", "Hf 0.14 -0.85 -2.55", "Hf 0.20 2.55 -2.62", "Hf 3.19 0.56 -1.91", "Hf -3.12 0.29 -2.23", "Hf -3.21 -3.13 -2.08", "O -4.28 -1.31 -1.66", "O -3.72 2.40 -1.68"]}, "heaped": {"shape": "three-dimensional", "raised_atoms": 1, "distances_between_neighbours_ang": [2.29, 2.35, 2.62, 2.77, 3.19, 3.46], "each_atom's_nearest_in_the_slab_ang": ["O 2.17, O 2.18", "Hf 3.23", "O 2.17, O 2.20", "O 2.17"], "heights_over_the_clean_slab's_highest_atom_but_H_ang": [0.98, 2.14, 0.81, 1.31], "largest_move_of_a_slab_atom_but_H_ang": 0.2, "bader_charge_e": 0.96, "atoms'_Hirshfeld_moments_muB": [0.1, 0.8, -0.2, -0.8], "moment_of_the_cell_muB": 0.0, "highest_filled_and_lowest_empty_level_on_the_mesh_from_the_vacuum_eV": [-3.82, -2.88], "binding_within_the_cluster_lifted_off_and_frozen_eV": 10.43, "binding_of_that_frozen_cluster_to_the_slab_eV": 8.03, "distance_to_its_periodic_image_ang": 8.9, "atoms_from_its_middle_ang": ["Nb -0.46 -1.53 -0.33", "Nb -1.41 0.61 0.83", "Nb 0.17 1.59 -0.50", "Nb 1.70 -0.66 0.00"], "nearest_slab_atoms_ang": ["O -1.03 -1.10 -2.37", "O 2.91 -0.96 -1.78", "O -0.31 1.33 -2.60", "O -0.73 -3.49 -1.26", "O -0.11 3.63 -1.28", "Hf 0.93 -0.47 -2.70", "Hf 1.07 2.96 -2.86", "Hf -2.42 -2.75 -2.26", "Hf -2.28 0.70 -2.27", "O 2.87 2.97 -1.78"]}}, "states_in_HSE06+D3(BJ)": {"flat": {"moment_of_the_cell_muB": 0.0, "highest_filled_and_lowest_empty_level_on_the_mesh_from_the_vacuum_eV": [-4.0, -2.64]}, "heaped": {"moment_of_the_cell_muB": 2.0, "highest_filled_and_lowest_empty_level_on_the_mesh_from_the_vacuum_eV": [-3.89, -2.48]}, "clean slab": {"band_edges_from_the_vacuum_on_a_2x2_mesh_through_Gamma_eV": [-7.52, -1.91]}, "D3's_part_of_heaped_less_flat_which_can_jump_with_coordination_eV": 0.09}, "lone_adatom": {"binding_against_the_free_atom_eV": {"r²SCAN+rVV10": 2.75, "PBEsol": 3.11, "rev-vdW-DF2": 2.94, "HSE06+D3(BJ)": 2.72}, "in_r²SCAN+rVV10": {"each_atom's_nearest_in_the_slab_ang": ["O 2.03, O 2.15"], "heights_over_the_clean_slab's_highest_atom_but_H_ang": [0.73], "largest_move_of_a_slab_atom_but_H_ang": 0.31, "bader_charge_e": 0.51, "atoms'_Hirshfeld_moments_muB": [2.3], "moment_of_the_cell_muB": 3.0, "highest_filled_and_lowest_empty_level_on_the_mesh_from_the_vacuum_eV": [-3.82, -2.62]}}, "free_atom's_unpaired_electrons": {"r²SCAN+rVV10": 5.0, "PBEsol": 5.0, "rev-vdW-DF2": 5.0, "HSE06+D3(BJ)": 5.0}, "bulk_metal_cohesive_energy_eV": {"r²SCAN+rVV10": 6.76, "PBEsol": 7.7, "rev-vdW-DF2": 7.34}, "clean_slab_in_r²SCAN+rVV10": {"band_edges_from_the_vacuum_on_a_2x2_mesh_through_Gamma_eV": [-6.84, -2.35]}, "other_runs": "Those of the lone adatom, the clean slab and the other references are in this pair's record of two atoms, and each smaller cluster's in its own.", "notes_on_the_results": {"doubts": ["With 1 Nb a reacted structure lies lower in r²SCAN+rVV10, so the intact ones that the energies use are only metastable.", "The program questioned the state or energy of the free atom in PBEsol (fractionally_occupied_shell) and the free atom in rev-vdW-DF2 (fractionally_occupied_shell)."]}, "run_times": ["relaxations with a learned potential, and not DFT, 5 runs (112 atoms): 1 to 18 s each on one shared H100.", "search for a cluster's structures on the learned potential PET-MAD-S v1.6.0 (112 atoms): 635 s on 8 vCPUs (Intel Xeon).", "search for a cluster's structures on the learned potential PET-OMat-S v1.0.0 (112 atoms): 429 s on 8 vCPUs (Intel Xeon).", "r²SCAN+rVV10 points of a first look at a cluster, in the DFT code, 12 runs (112 atoms): 584 to 1,802 s each on 8 vCPUs (AMD EPYC, AMD EPYC 9755, Intel Xeon).", "r²SCAN+rVV10 points of a first look at a cluster (first steps chosen on PET-MAD-S v1.6.0, corrected to them), in the DFT code, 4 runs (112 atoms): 591 to 1,087 s each on 8 vCPUs (AMD EPYC, AMD EPYC 9755, Intel Xeon).", "r²SCAN+rVV10 points of a first look at a cluster (first steps chosen on PET-OMat-S v1.0.0, corrected to them), in the DFT code, 4 runs (112 atoms): 820 to 2,485 s each on 8 vCPUs (AMD EPYC 9755, Intel Xeon).", "r²SCAN+rVV10 points that relax a cluster, in the DFT code, 2 runs (112 atoms): 686 to 1,003 s each on 8 vCPUs (Intel Xeon).", "r²SCAN+rVV10 points that relax a cluster (first steps chosen on PET-MAD-S v1.6.0, corrected to them), in the DFT code (112 atoms): 1,500 s on 8 vCPUs (Intel Xeon).", "r²SCAN+rVV10 points that relax a cluster (first steps chosen on PET-OMat-S v1.0.0, corrected to them), in the DFT code, 3 runs (112 atoms): 407 to 947 s each on 8 vCPUs (Intel Xeon).", "r²SCAN+rVV10 points that relax a cluster, with the search for lower states (first steps chosen on PET-MAD-S v1.6.0, corrected to them), in the DFT code (112 atoms): 2,051 s on 16 vCPUs (Intel Xeon).", "r²SCAN+rVV10 points that relax a cluster, with the search for lower states, in the DFT code (112 atoms): 1,933 s on 16 vCPUs (AMD EPYC).", "PBEsol points that relax a cluster, with the search for lower states (first steps chosen on PET-MAD-S v1.6.0, corrected to them), in the DFT code (112 atoms): 1,286 s on 16 vCPUs (Intel Xeon).", "rev-vdW-DF2 points that relax a cluster, with the search for lower states (first steps chosen on PET-MAD-S v1.6.0, corrected to them), in the DFT code (112 atoms): 920 s on 16 vCPUs (Intel Xeon 6975P-C).", "HSE06+D3(BJ) single point, with no result as it ran out of memory, 2 runs: 5,043 to 5,544 s each on 32 vCPUs (AMD EPYC, AMD EPYC 9755).", "HSE06+D3(BJ) single point of a cluster on its slab, with the search for lower states, in the DFT code, 2 runs (112 atoms): 190 to 204 s each on one H100.", "r²SCAN+rVV10 single points of a cluster lifted off its slab, with the search for lower states, in the DFT code, 2 runs (4 atoms): 337 to 697 s each on 8 vCPUs (AMD EPYC 9755).", "PBEsol points that relax a cluster, with the search for lower states, in the DFT code (112 atoms): 2,011 s on 16 vCPUs (Intel Xeon).", "rev-vdW-DF2 points that relax a cluster, with the search for lower states, in the DFT code (112 atoms): 1,986 s on 16 vCPUs (Intel Xeon)."]}